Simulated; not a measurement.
{"material": "P6₃mc CdSe(11-20) on Ia-3 In₂O₃(100)", "family": "junctions of semiconductors and insulators", "design": {"substrate": "In2O3", "film": "CdSe", "fit": 1}, "method": "One abrupt interface between two stoichiometric slabs in vacuum, at 0 K, with the film strained to the substrate. Indices are on the axes of each space group's standard setting. Each crystal was relaxed beforehand in r²SCAN+rVV10 in VASP. The learned potential PET-MAD ranked its faces and endings, and with D3 chose the arrangement, and but for magnetic metals and some other magnets set the film's thinning and inner displacements and each slab's far face, which DFT holds as they are. r²SCAN+rVV10 in our DFT code (PAW, 480 eV, dipole correction) relaxed up to 6 Å on each side of the interface, and the same atoms of each slab alone, for up to three pairs of endings. The values are those of the pair with the highest work of separation less the cost of its two cuts, which is the potential's less what the bare slabs gain in DFT. That pair's bare substrate is then looked up in a table, made once beforehand, of the slabs that this library's calculations relaxed for the same cut of that face. The lowest in the same cell and on the same k-mesh is taken, unless one on another mesh, or in a smaller cell that tiles this one, is clearly lower. Any with more paired anions is passed over. The table's slab is run as it stands, in this cell and on this k-mesh, and here it's 0.41 J/m² lower than the search's own. So the work of separation, the substrate's bare levels and the dipole are that slab's. The bare film is the search's own, and may not be its lowest. The field that carries the joined cell's band edges to the interface is still fitted with the search's own slab. Band edges are those of the unstrained bulk crystals in HSE06, plus any spin–orbit shift, lined up by the atoms' potentials in each slab's middle, and followed to the interface along any field there. The spin–orbit shifts of In₂O₃ and CdSe are from r²SCAN in VASP.", "check_against_measurements": {"summary": "The valence offsets were compared with published measurements on 103 pairs, whatever face was measured, and the conduction offsets on 40, many of them derived from measured gaps. They were 0.91 and 0.93 eV off (root mean square). Half of the valence offsets were within 0.38 eV, but 19 missed by over 1 eV, and the worst by 3.9 eV. Sorted afterwards, those with a face that is said to be made neutral by a partly filled plane, or with a warning of a field, did no better than predicting no change, and those with a gap of over 6 eV were about 1.2 eV off. The work and the dipole are unchecked. About a fifth of the library was added after this comparison: most of its magnets, ordered alloys and semimetals, every crystal of over 24 atoms, and those with Pr, Nd or a noble gas.", "properties": {"valence offset": {"bar": "missed, with a mean error in a change of 0.92 eV, against a bar of 0.35 and 1.76 for predicting no change", "least_change_taken_as_resolved": "0.95 eV"}, "conduction offset": {"bar": "missed, with a mean error in a change of 0.70 eV, against a bar of 0.35 and 1.42 for predicting no change", "least_change_taken_as_resolved": "0.95 eV"}}}, "warnings": ["Only those faces of In₂O₃ that have small cells were tried, so it may have one of lower energy.", "Nothing tests how far the two crystals would react in time, or whether this interface could be grown. Other faces, endings or oxygen contents can give very different values."], "caution": "Some of these results are doubtful; see the notes after them.", "substrate": {"formula": "In2O3", "space_group": "Ia-3", "lattice_lengths_A": [10.15, 10.15, 10.15], "face": "(100)", "cells_in_the_ending": 1, "outer_planes_before_relaxing": "O, In₂ at 1.2 Å, In₂ at 1.5 Å, O₇ at 2.4 Å (the cut goes through a plane of O₈, and leaves it partly filled, with O)", "on_the_relaxed_bare_face": "each element's outermost atom lies at a depth of 0.0 Å for O and 1.2 Å for In", "hse06_gap_eV": 2.6, "r2scan_rvv10_gap_without_spin_orbit_coupling_eV": 1.61, "spin_orbit_coupling_included": true, "bare_ionisation_energy_eV": 8.24, "bare_electron_affinity_eV": 5.64}, "film": {"formula": "CdSe", "space_group": "P6_3mc", "lattice_lengths_A": [4.328, 4.328, 7.049], "face": "(11-20)", "cells_in_the_ending": 1, "outer_planes_before_relaxing": "Cd₂Se₂, Cd₂Se₂ at 2.2 Å", "on_the_relaxed_bare_face": "each element's outermost atom lies at a depth of 0.0 Å for Se and 0.7 Å for Cd", "note": "The lattice lengths are the unstrained crystal's, and the bare levels the strained film's.", "hse06_gap_eV": 1.46, "r2scan_rvv10_gap_without_spin_orbit_coupling_eV": 1.08, "spin_orbit_coupling_included": true, "bare_ionisation_energy_eV": 6.11, "bare_electron_affinity_eV": 4.65}, "fit": "2 cells of CdSe(11-20) on 1 of In₂O₃(100), with [1-10-1] along [001], in 103.0 Å² and 248 atoms; the film is strained by +1.8% and −4.3% in the plane and +1.6% along its normal", "values": {"valence_offset_eV": 2.13, "conduction_offset_eV": 0.99, "work_of_separation_J_per_m2": 0.91, "shortest_distance_across_A": 2.12, "interface_dipole_eV": -0.0, "alignment": "staggered (type II), with the lower conduction edge in In₂O₃ and the higher valence edge in CdSe"}, "standard_errors": {}, "definitions": {"valence_offset_eV": "The film's valence edge less the substrate's.", "conduction_offset_eV": "The film's conduction edge less the substrate's.", "work_of_separation_J_per_m2": "The energy to part the interface into two relaxed slabs, with the film still strained.", "shortest_distance_across_A": "The shortest distance between an atom of the substrate and one of the film.", "interface_dipole_eV": "How far joining raises the film's levels against the substrate's, from where a common vacuum level puts them."}, "search": ["the learned potential PET-MAD, with D3's dispersion, relaxed 48 placings of 2 pairs of endings, and has a work of separation of 1.33 J/m² for this one, against its own bare slabs", "In₂O₃ ends, before relaxing and in one cell of its face, in O, In₂ at 1.2 Å, In₂ at 1.5 Å, O₇ at 2.4 Å (the cut goes through a plane of O₈, and leaves it partly filled, with O)", "CdSe ends, before relaxing and in one cell of its face, in Cd₂Se₂, Cd₂Se₂ at 2.2 Å"], "other_endings": ["with In₂O₃ ending in O₂, In₂ at 1.2 Å, In₂ at 1.5 Å, O₆ at 2.3 Å (the cut goes through a plane of O₈, and leaves it partly filled, with O₂), the search's own cells rank 0.26 J/m² behind in the same DFT, and that pair was taken no further"], "bonding": "shortest distance across 2.12 Å (Cd–O, the film's atom first); contacts within 1.17 times their covalent radii and 0.7 Å of both atoms' shortest: Cd–O 6.8 per nm² at 2.12–2.32 Å, Se–In 3.9 per nm² at 2.50–2.85 Å", "structure": {"cell_A": [[10.15, 0.0, 0.0], [0.0, 10.15, 0.0], [0.0, 0.0, 60.48]], "symbols": "O In In In In O O O O O O O O O O O In In In In In In In In O O O O O O O O O O O O In In In In In In In In O O O O O O O O O O O O In In In In In In In In O O O O O O O O O O O O In In In In In In In In O O O O O O O O O O O O In In In In In In In In O O O O O O O O O O O O In In In In In In In In O O O O O O O O O O O O In In In In In In In In O O O O O O O O O O O In In In In O Cd Cd Se Se Cd Cd Se Se Cd Cd Se Se Cd Cd Se Se Cd Cd Se Se Cd Cd Se Se Cd Cd Se Se Cd Cd Se Se Cd Cd Se Se Cd Cd Se Se Cd Cd Se Se Cd Cd Se Se Cd Cd Se Se Cd Cd Se Se Cd Cd Se Se Cd Cd Se Se Cd Cd Se Se Cd Cd Se Se Cd Cd Se Se Cd Cd Se Se Cd Cd Se Se Cd Cd Se Se", "substrate_atoms": 160, "positions_from_the_learned_potential_A": [[9.06, 6.18, 7.91], [4.91, 7.55, 9.43], [9.81, 7.58, 9.11], [2.46, 0.05, 9.65], [8.01, 5.12, 9.32], [1.59, 8.31, 9.56], [9.25, 3.57, 10.12], [6.76, 7.0, 9.67], [3.76, 1.6, 10.01], [3.71, 6.11, 10.21], [8.89, 9.05, 10.2], [6.85, 0.97, 10.2], [6.5, 4.15, 10.39], [1.1, 1.17, 10.66], [9.12, 6.37, 10.78], [4.01, 9.01, 10.51], [7.69, 7.78, 11.51], [7.72, 2.53, 11.23], [2.57, 2.4, 11.58], [2.56, 7.49, 11.46], [5.23, 0.53, 11.35], [10.04, 4.73, 11.66], [10.08, 9.92, 11.63], [5.19, 5.23, 11.54], [9.01, 1.28, 12.52], [3.97, 3.8, 12.45], [6.16, 8.99, 12.43], [1.17, 6.22, 12.47], [3.58, 1.02, 12.83], [1.59, 8.98, 12.71], [6.66, 6.25, 12.76], [8.54, 3.94, 12.89], [3.91, 6.59, 12.91], [6.3, 1.67, 12.89], [8.94, 8.68, 13.04], [1.24, 3.5, 12.82], [2.58, 5.07, 13.7], [7.54, 0.09, 13.69], [9.78, 2.54, 14.04], [0.34, 7.61, 14.03], [5.43, 7.64, 14.0], [4.77, 2.49, 14.05], [7.59, 5.09, 14.36], [2.55, 10.12, 14.35], [6.28, 3.51, 15.13], [3.87, 8.58, 15.13], [1.2, 1.57, 15.13], [8.95, 6.64, 15.13], [6.64, 9.04, 15.22], [8.58, 1.11, 15.22], [3.51, 3.96, 15.22], [1.57, 6.19, 15.22], [1.11, 8.95, 15.58], [6.19, 6.28, 15.58], [3.96, 1.2, 15.58], [9.04, 3.87, 15.58], [2.54, 2.54, 16.55], [2.54, 7.61, 16.55], [7.61, 7.61, 16.55], [7.61, 2.54, 16.55], [0.0, 5.42, 16.55], [5.08, 9.81, 16.55], [5.08, 4.73, 16.55], [0.0, 0.34, 16.55], [3.96, 6.28, 17.52], [9.04, 8.95, 17.52], [1.11, 3.87, 17.52], [6.19, 1.2, 17.52], [8.58, 6.19, 17.89], [6.64, 3.96, 17.89], [1.57, 1.11, 17.89], [3.51, 9.04, 17.89], [8.95, 1.57, 17.98], [1.2, 6.64, 17.98], [3.87, 3.51, 17.98], [6.28, 8.58, 17.98], [7.61, 0.0, 18.75], [2.54, 5.08, 18.75], [4.73, 7.61, 19.09], [5.42, 2.54, 19.09], [0.34, 2.54, 19.09], [9.81, 7.61, 19.09], [2.54, 0.0, 19.43], [7.61, 5.08, 19.43], [1.2, 8.58, 20.2], [8.95, 3.51, 20.2], [6.28, 6.64, 20.2], [3.87, 1.57, 20.2], [1.57, 3.96, 20.29], [3.51, 6.19, 20.29], [8.58, 9.04, 20.29], [6.64, 1.11, 20.29], [6.19, 3.87, 20.66], [1.11, 1.2, 20.66], [9.04, 6.28, 20.66], [3.96, 8.95, 20.66], [7.61, 7.61, 21.63], [7.61, 2.54, 21.63], [2.54, 2.54, 21.63], [2.54, 7.61, 21.63], [5.08, 0.34, 21.63], [0.0, 4.73, 21.63], [0.0, 9.81, 21.63], [5.08, 5.42, 21.63], [9.04, 1.2, 22.6], [3.96, 3.87, 22.6], [6.19, 8.95, 22.6], [1.11, 6.28, 22.6], [3.51, 1.11, 22.96], [1.57, 9.04, 22.96], [6.64, 6.19, 22.96], [8.58, 3.96, 22.96], [3.87, 6.64, 23.05], [6.28, 1.57, 23.05], [8.95, 8.58, 23.05], [1.2, 3.51, 23.05], [2.56, 5.06, 23.79], [7.6, 0.01, 23.8], [9.8, 2.53, 24.15], [0.36, 7.63, 24.14], [5.41, 7.61, 24.16], [4.73, 2.53, 24.16], [7.62, 5.11, 24.5], [2.56, 10.11, 24.49], [6.26, 3.54, 25.32], [3.87, 8.54, 25.28], [1.2, 1.52, 25.25], [8.97, 6.68, 25.42], [6.6, 9.08, 25.37], [8.56, 1.14, 25.32], [3.51, 3.93, 25.34], [1.62, 6.22, 25.27], [1.12, 8.94, 25.71], [6.25, 6.31, 25.8], [3.99, 1.17, 25.74], [9.01, 3.94, 25.71], [2.52, 2.44, 26.66], [2.51, 7.61, 26.75], [7.64, 7.76, 26.68], [7.6, 2.58, 26.67], [0.14, 5.4, 26.56], [5.03, 9.75, 26.74], [5.06, 4.73, 26.7], [0.01, 0.31, 26.66], [3.93, 6.18, 27.68], [9.0, 9.02, 27.66], [1.08, 3.78, 27.49], [6.24, 1.12, 27.69], [6.53, 3.89, 28.25], [1.5, 1.02, 28.17], [3.51, 9.02, 28.01], [9.0, 1.67, 27.91], [1.13, 6.56, 27.98], [3.79, 3.44, 28.04], [6.4, 8.56, 28.25], [7.74, 0.04, 28.83], [2.44, 5.06, 28.76], [5.23, 2.4, 29.05], [0.35, 2.52, 29.12], [1.63, 3.75, 30.19], [1.17, 5.82, 51.88], [2.63, 9.44, 51.88], [3.3, 7.06, 52.57], [3.87, 1.43, 52.57], [8.79, 7.78, 50.29], [4.59, 6.9, 50.3], [0.63, 9.59, 50.19], [6.4, 8.89, 50.19], [1.21, 5.26, 47.97], [2.07, 9.47, 47.97], [3.15, 7.07, 48.05], [3.88, 1.26, 48.05], [8.82, 7.75, 45.82], [4.57, 6.93, 45.82], [0.57, 9.6, 45.82], [6.42, 8.83, 45.82], [1.2, 5.21, 43.62], [2.03, 9.46, 43.62], [3.11, 7.07, 43.62], [3.88, 1.22, 43.62], [8.82, 7.75, 41.42], [4.57, 6.93, 41.42], [0.57, 9.6, 41.42], [6.42, 8.83, 41.42], [1.2, 5.21, 39.22], [2.03, 9.46, 39.22], [3.11, 7.07, 39.22], [3.88, 1.22, 39.22], [8.82, 7.75, 37.02], [4.57, 6.93, 37.02], [0.57, 9.6, 37.02], [6.42, 8.83, 37.02], [1.16, 5.49, 35.09], [1.99, 9.55, 34.71], [3.14, 7.16, 34.86], [3.83, 1.29, 34.79], [8.81, 7.84, 32.5], [4.72, 6.93, 32.71], [0.74, 9.53, 32.35], [6.44, 8.88, 32.42], [0.58, 5.26, 31.39], [2.36, 9.81, 29.73], [2.81, 7.06, 30.82], [4.37, 0.96, 30.9], [6.25, 0.74, 51.88], [7.7, 4.37, 51.88], [8.38, 1.98, 52.57], [8.94, 6.5, 52.57], [3.72, 2.7, 50.29], [9.66, 1.83, 50.3], [5.7, 4.51, 50.19], [1.32, 3.81, 50.19], [6.29, 0.18, 47.97], [7.15, 4.4, 47.97], [8.22, 1.99, 48.05], [8.96, 6.33, 48.05], [3.74, 2.68, 45.82], [9.64, 1.85, 45.82], [5.65, 4.53, 45.82], [1.35, 3.75, 45.82], [6.28, 0.14, 43.62], [7.11, 4.39, 43.62], [8.18, 1.99, 43.62], [8.96, 6.29, 43.62], [3.74, 2.68, 41.42], [9.64, 1.85, 41.42], [5.65, 4.53, 41.42], [1.35, 3.75, 41.42], [6.28, 0.14, 39.22], [7.11, 4.39, 39.22], [8.18, 1.99, 39.22], [8.96, 6.29, 39.22], [3.74, 2.68, 37.02], [9.64, 1.85, 37.02], [5.65, 4.53, 37.02], [1.35, 3.75, 37.02], [6.1, 10.11, 34.69], [7.06, 4.37, 34.73], [7.97, 1.91, 35.01], [8.86, 6.37, 34.76], [3.47, 2.82, 32.51], [9.6, 1.5, 33.05], [5.62, 4.47, 32.46], [1.12, 3.6, 33.28], [4.79, 7.58, 29.23], [7.29, 4.45, 30.33], [8.31, 1.88, 30.74], [8.84, 6.47, 30.15]], "relaxed_positions_A": [[9.06, 6.18, 7.91], [4.91, 7.55, 9.43], [9.81, 7.58, 9.11], [2.46, 0.05, 9.65], [8.01, 5.12, 9.32], [1.59, 8.31, 9.56], [9.25, 3.57, 10.12], [6.76, 7.0, 9.67], [3.76, 1.6, 10.01], [3.71, 6.11, 10.21], [8.89, 9.05, 10.2], [6.85, 0.97, 10.2], [6.5, 4.15, 10.39], [1.1, 1.17, 10.66], [9.12, 6.37, 10.78], [4.01, 9.01, 10.51], [7.69, 7.78, 11.51], [7.72, 2.53, 11.23], [2.57, 2.4, 11.58], [2.56, 7.49, 11.46], [5.23, 0.53, 11.35], [10.04, 4.73, 11.66], [10.08, 9.92, 11.63], [5.19, 5.23, 11.54], [9.01, 1.28, 12.52], [3.97, 3.8, 12.45], [6.16, 8.99, 12.43], [1.17, 6.22, 12.47], [3.58, 1.02, 12.83], [1.59, 8.98, 12.71], [6.66, 6.25, 12.76], [8.54, 3.94, 12.89], [3.91, 6.59, 12.91], [6.3, 1.67, 12.89], [8.94, 8.68, 13.04], [1.24, 3.5, 12.82], [2.58, 5.07, 13.7], [7.54, 0.09, 13.69], [9.78, 2.54, 14.04], [0.34, 7.61, 14.03], [5.43, 7.64, 14.0], [4.77, 2.49, 14.05], [7.59, 5.09, 14.36], [2.55, 10.12, 14.35], [6.28, 3.51, 15.13], [3.87, 8.58, 15.13], [1.2, 1.57, 15.13], [8.95, 6.64, 15.13], [6.64, 9.04, 15.22], [8.58, 1.11, 15.22], [3.51, 3.96, 15.22], [1.57, 6.19, 15.22], [1.11, 8.95, 15.58], [6.19, 6.28, 15.58], [3.96, 1.2, 15.58], [9.04, 3.87, 15.58], [2.54, 2.54, 16.55], [2.54, 7.61, 16.55], [7.61, 7.61, 16.55], [7.61, 2.54, 16.55], [0.0, 5.42, 16.55], [5.08, 9.81, 16.55], [5.08, 4.73, 16.55], [0.0, 0.34, 16.55], [3.96, 6.28, 17.52], [9.04, 8.95, 17.52], [1.11, 3.87, 17.52], [6.19, 1.2, 17.52], [8.58, 6.19, 17.89], [6.64, 3.96, 17.89], [1.57, 1.11, 17.89], [3.51, 9.04, 17.89], [8.95, 1.57, 17.98], [1.2, 6.64, 17.98], [3.87, 3.51, 17.98], [6.28, 8.58, 17.98], [7.61, 0.0, 18.75], [2.54, 5.08, 18.75], [4.73, 7.61, 19.09], [5.42, 2.54, 19.09], [0.34, 2.54, 19.09], [9.81, 7.61, 19.09], [2.54, 0.0, 19.43], [7.61, 5.08, 19.43], [1.2, 8.58, 20.2], [8.95, 3.51, 20.2], [6.28, 6.64, 20.2], [3.87, 1.57, 20.2], [1.57, 3.96, 20.29], [3.51, 6.19, 20.29], [8.58, 9.04, 20.29], [6.64, 1.11, 20.29], [6.19, 3.87, 20.66], [1.11, 1.2, 20.66], [9.04, 6.28, 20.66], [3.96, 8.95, 20.66], [7.61, 7.61, 21.63], [7.61, 2.54, 21.63], [2.54, 2.54, 21.63], [2.54, 7.61, 21.63], [5.08, 0.34, 21.63], [0.0, 4.73, 21.63], [0.0, 9.81, 21.63], [5.08, 5.42, 21.63], [9.04, 1.2, 22.6], [3.96, 3.87, 22.6], [6.19, 8.95, 22.6], [1.11, 6.28, 22.6], [3.51, 1.11, 22.96], [1.57, 9.04, 22.96], [6.64, 6.19, 22.96], [8.58, 3.96, 22.96], [3.87, 6.64, 23.05], [6.28, 1.57, 23.05], [8.95, 8.58, 23.05], [1.2, 3.51, 23.05], [2.56, 5.06, 23.8], [7.6, 0.01, 23.81], [9.81, 2.54, 24.16], [0.36, 7.63, 24.16], [5.41, 7.61, 24.17], [4.73, 2.53, 24.17], [7.62, 5.11, 24.51], [2.56, 10.12, 24.5], [6.26, 3.54, 25.31], [3.87, 8.55, 25.28], [1.2, 1.53, 25.25], [8.96, 6.69, 25.41], [6.6, 9.07, 25.37], [8.55, 1.15, 25.31], [3.51, 3.93, 25.34], [1.61, 6.22, 25.26], [1.11, 8.95, 25.71], [6.25, 6.31, 25.8], [3.99, 1.17, 25.74], [9.01, 3.95, 25.71], [2.52, 2.44, 26.67], [2.51, 7.62, 26.75], [7.64, 7.76, 26.69], [7.59, 2.59, 26.68], [0.14, 5.41, 26.57], [5.03, 9.75, 26.75], [5.06, 4.74, 26.72], [0.01, 0.32, 26.67], [3.93, 6.19, 27.67], [8.98, 9.04, 27.66], [1.09, 3.79, 27.48], [6.24, 1.13, 27.68], [6.55, 3.9, 28.23], [1.5, 1.03, 28.16], [3.5, 9.03, 28.01], [9.0, 1.68, 27.9], [1.13, 6.57, 27.98], [3.81, 3.45, 28.04], [6.38, 8.57, 28.24], [7.73, 0.05, 28.85], [2.44, 5.07, 28.78], [5.25, 2.41, 29.06], [0.34, 2.53, 29.12], [1.59, 3.76, 30.17], [1.17, 5.78, 51.88], [2.63, 9.41, 51.88], [3.3, 7.02, 52.58], [3.87, 1.39, 52.58], [8.79, 7.74, 50.29], [4.58, 6.87, 50.3], [0.63, 9.55, 50.19], [6.4, 8.85, 50.19], [1.21, 5.22, 47.97], [2.07, 9.44, 47.98], [3.15, 7.03, 48.05], [3.88, 1.22, 48.05], [8.82, 7.72, 45.82], [4.57, 6.89, 45.82], [0.57, 9.57, 45.82], [6.42, 8.79, 45.82], [1.2, 5.18, 43.62], [2.03, 9.43, 43.62], [3.11, 7.03, 43.62], [3.88, 1.18, 43.62], [8.82, 7.72, 41.42], [4.57, 6.89, 41.42], [0.57, 9.57, 41.42], [6.42, 8.79, 41.42], [1.2, 5.18, 39.22], [2.03, 9.43, 39.23], [3.11, 7.03, 39.22], [3.88, 1.18, 39.22], [8.82, 7.72, 37.02], [4.57, 6.89, 37.03], [0.57, 9.57, 37.02], [6.42, 8.79, 37.02], [1.15, 5.46, 35.1], [2.0, 9.51, 34.73], [3.14, 7.12, 34.85], [3.85, 1.23, 34.8], [8.81, 7.83, 32.48], [4.73, 6.91, 32.73], [0.77, 9.5, 32.32], [6.44, 8.86, 32.4], [0.58, 5.25, 31.43], [2.32, 9.8, 29.73], [2.83, 7.01, 30.83], [4.36, 0.95, 30.88], [6.25, 0.71, 51.88], [7.7, 4.33, 51.88], [8.38, 1.95, 52.58], [8.94, 6.47, 52.58], [3.72, 2.67, 50.29], [9.66, 1.79, 50.3], [5.7, 4.48, 50.19], [1.32, 3.78, 50.19], [6.29, 0.15, 47.97], [7.15, 4.36, 47.98], [8.22, 1.96, 48.05], [8.96, 6.3, 48.05], [3.74, 2.64, 45.82], [9.64, 1.82, 45.82], [5.65, 4.49, 45.82], [1.35, 3.72, 45.82], [6.28, 0.1, 43.62], [7.11, 4.35, 43.62], [8.18, 1.96, 43.62], [8.96, 6.26, 43.62], [3.74, 2.64, 41.42], [9.64, 1.82, 41.42], [5.65, 4.49, 41.42], [1.35, 3.72, 41.42], [6.28, 0.1, 39.22], [7.11, 4.35, 39.23], [8.18, 1.96, 39.22], [8.96, 6.26, 39.22], [3.74, 2.64, 37.02], [9.64, 1.82, 37.03], [5.65, 4.49, 37.02], [1.35, 3.72, 37.02], [6.14, 10.08, 34.71], [7.07, 4.36, 34.76], [7.98, 1.88, 34.98], [8.86, 6.35, 34.74], [3.53, 2.79, 32.57], [9.64, 1.47, 33.06], [5.65, 4.45, 32.46], [1.15, 3.56, 33.27], [4.78, 7.6, 29.24], [7.31, 4.44, 30.35], [8.3, 1.85, 30.75], [8.87, 6.45, 30.11]], "largest_force_eV_per_A": 0.024}, "notes_on_the_results": {"warnings": ["Alone, the slab of In₂O₃ has states deep in its gap, as a face that isn't fully reconstructed does. Its bare levels, the dipole and the work may therefore be far from a real surface's, and so may the line-up where the crystals hardly bond.", "The joined cell has rearranged, moving an atom of Cd in CdSe by 3.3 Å, and another search could end elsewhere.", "The crystals have begun to react or mix, and the values include that. These atoms have lost at least half of their shortest bonds to their own crystal, and are bonded to the other: 1 Cd of CdSe (from Se to O).", "Alone, the slab of In₂O₃ has rearranged, moving an atom of O by 2.9 Å. Its bare levels are that slab's, and the work is measured against it.", "The method joins the film to the table's slab again only where under 0.5 J/m² of work is left, so this joined cell is the search's own, and may not be the lowest. A lower one would have a higher work, and could have another line-up and dipole.", "The comparison with measurements had each search's own bare slabs and joined cell, so it doesn't test a work that is found this way."]}, "run_times": ["structure search with the learned potential PET-MAD and D3 (248 atoms): 1,128 s on 16 vCPUs (AMD EPYC).", "r²SCAN+rVV10 potentials and edges of a bulk crystal in our DFT code, 2 runs (4 to 40 atoms): 6 to 42 s each on 16 vCPUs (AMD EPYC, Intel Xeon).", "HSE06 band edges of a bulk crystal in our DFT code (40 atoms): 15 s on 60 vCPUs (AMD EPYC).", "HSE06 band edges of a bulk crystal in our DFT code (4 atoms): 26 s on 16 vCPUs (Intel Xeon).", "r²SCAN+rVV10 relaxation of a slab in our DFT code, 5 runs (88 to 248 atoms): 77 to 1,995 s each on 16 vCPUs (AMD EPYC, Intel Xeon).", "r²SCAN+rVV10 single point of a slab in our DFT code, 5 runs (88 to 248 atoms): 61 to 637 s each on 16 vCPUs (AMD EPYC).", "r²SCAN+rVV10 single point of the table's slab in our DFT code (160 atoms): 185 s on 16 vCPUs (Intel Xeon).", "HSE06 band edges of In₂O₃, at listed points and over the zone, in our DFT code (40 atoms): 23 s on 16 vCPUs (Intel Xeon).", "HSE06 band edges of CdSe, at listed points and over the zone, in our DFT code (4 atoms): 12 s on 16 vCPUs (Intel Xeon)."]}